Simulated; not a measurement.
{"title": "Electromigration through the bulk of ZrSi2: activation energies and diffusion coefficients", "crystal": {"formula": "ZrSi2", "structure": "C49", "space group": "Cmcm (63)", "r²SCAN conventional cell's edges in Å, and its angles": [3.688, 14.866, 3.666, 90.0, 90.0, 90.0]}, "method": "Plane-wave PAW DFT in our DFT code, in a periodic cell of 96 sites, at the perfect crystal's lattice at 0 K, with no spin–orbit coupling or zero-point energy. The learned potential PET-MAD proposed the starting structures, and gives none of the values. Structures and vibrations are r²SCAN's, without spin, with 0.25 eV of Gaussian smearing and k-points about 0.24 Å⁻¹ apart. Energies are single points on an interpolated mesh that is three times as fine, extrapolated from 0.15 eV of smearing to none, each with a search for lower electronic and magnetic states at 0.30 Å⁻¹. PBEsol and RPBE take those structures, scaled to their own volumes of the crystal. The smooth cutoff's middle is 360 eV in r²SCAN and 360 eV in the others. Each energy is corrected to zero pressure, by r²SCAN's stress and bulk modulus. Saddles are from climbing-image elastic bands, and each carrier counts only the lowest routes that were found.", "lab_check": "This method missed its lab check. The main method differed from the measured values of 12 energies of vacancies' formation and migration by 12% on average; 5 elements' activation energies of self-diffusion by 3% on average; 5 elements' diffusion coefficients at high temperatures by a factor of 6.9 on average (all too low); 7 tracers' activation energies in compounds by 27% on average (5 too high); and 4 tracers' diffusion coefficients in compounds by a factor of 110 on average (all too low). Those are in Al, Co, Cu, Mo, MoSi2, Ni2Si, Ni3Al, NiAl, TiAl and W, and we found no firm value for Ru, Rh or Ir. Only the compounds' tracers were outside our limits. Compounds were taken as exactly stoichiometric, though a slight excess of one element can move their energies by more than these misses.", "our_tests": "In r²SCAN, in five or six crystals of high symmetry, cells of over twice the size moved 24 single defects' formation energies by 2% on average (0.13 eV at most), and 10 vacancies' barriers by 2% (0.08 eV). One of those cells' 9 searches for an interstitial missed its lowest form, by 0.2 eV. Denser k-points moved such energies by under 1% on average, and prefactors by up to threefold. A second search, on another potential, repeated 20 of 20 defects' barriers, and VASP's single points differed on 13 by under 1% on average (0.04 eV at most). A search can still miss a lower form or route. ", "about": "A current moves atoms by biasing their diffusion, and this gives that diffusion through the bulk, from the listed carriers alone. Their walks' count of parallel paths can be threefold off. A narrow line's surfaces and boundaries are usually faster. An activation energy is the slope of an Arrhenius plot at 300 °C, and includes the carrier's formation. An element's D is its drift speed under a unit force on its atoms, times kT. It counts only net transport. Cycles that swap like atoms add nothing to it, so a tracer can diffuse many times faster, with a lower activation energy. The faster element's drift first changes the composition, while a void needs whole formula units to leave, whose D is that with the composition kept. The divacancy has one vacancy of each element, and an antisite's vacancy is on the sites that the antisite has joined. Defects are dilute and in equilibrium, which a real film may be far from at 400 °C or less. All methods take their entropies from r²SCAN's classical harmonic vibrations, with any under 1.0 THz raised to that, and with an even thermal expansion to first order. Electrons' and spins' entropies are left out. A compound's formation energies are effective ones: the slope of the Arrhenius plot of a defect's number at 300 °C, at a fixed composition, which is about zero for the defect that holds an excess. An excess of either element is held in solution, though a real crystal may shed it as another phase. The temperatures stand for a working chip, an accelerated test and the hottest step in making its wiring, at zero pressure. The current's force isn't calculated here.", "by composition": {"stoichiometric": {"along a": {"each carrier's activation energy at its limiting saddle, eV": {"Si vacancy": {"r²SCAN": 2.47, "PBEsol": 2.46, "RPBE": 2.2}, "Zr vacancy": {"r²SCAN": 6.11, "PBEsol": 6.39, "RPBE": 5.81}, "Si antisite with a vacancy": {"r²SCAN": 5.65, "PBEsol": 6.16, "RPBE": 5.41}, "Zr antisite with a vacancy": {"r²SCAN": 6.64, "PBEsol": 6.54, "RPBE": 6.04}, "divacancy": {"r²SCAN": 4.73, "PBEsol": 4.93, "RPBE": 4.35}, "Si interstitial": {"r²SCAN": 3.74, "PBEsol": 3.82, "RPBE": 3.61}, "Zr interstitial": {"r²SCAN": 6.92, "PBEsol": 6.75, "RPBE": 6.43}}, "Si": {"set mainly, in r²SCAN at 300 °C, by the": "Si vacancy", "activation energy, eV": {"r²SCAN": 2.47, "PBEsol": 2.46, "RPBE": 2.2, "spread": "0.27 eV, or 11% of their mean size"}, "r²SCAN prefactor, cm²/s": 0.2, "r²SCAN activation volume, in atoms' volumes": 0.88, "log10 of D, in cm²/s": {"100 °C": {"r²SCAN": -34.1, "PBEsol": -34.0, "RPBE": -30.5, "spread": 3.6}, "300 °C": {"r²SCAN": -22.5, "PBEsol": -22.4, "RPBE": -20.1, "spread": 2.4}, "400 °C": {"r²SCAN": -19.2, "PBEsol": -19.2, "RPBE": -17.2, "spread": 2.0}}}, "Zr": {"set mainly, in r²SCAN at 300 °C, by the": "divacancy", "activation energy, eV": {"r²SCAN": 4.74, "PBEsol": 4.93, "RPBE": 4.36, "spread": "0.57 eV, or 12% of their mean size"}, "r²SCAN prefactor, cm²/s": 3.0, "r²SCAN activation volume, in atoms' volumes": 1.51, "log10 of D, in cm²/s": {"100 °C": {"r²SCAN": -63.5, "PBEsol": -66.2, "RPBE": -58.4, "spread": 7.8}, "300 °C": {"r²SCAN": -41.2, "PBEsol": -43.0, "RPBE": -37.9, "spread": 5.1}, "400 °C": {"r²SCAN": -35.0, "PBEsol": -36.5, "RPBE": -32.2, "spread": 4.3}}}, "whole formula units": {"set mainly, in r²SCAN at 300 °C, by the": "divacancy", "activation energy, eV": {"r²SCAN": 4.74, "PBEsol": 4.93, "RPBE": 4.36, "spread": "0.57 eV, or 12% of their mean size"}, "r²SCAN prefactor, cm²/s": 8.0, "r²SCAN activation volume, in atoms' volumes": 1.51, "log10 of D, in cm²/s": {"100 °C": {"r²SCAN": -63.0, "PBEsol": -65.7, "RPBE": -57.9, "spread": 7.8}, "300 °C": {"r²SCAN": -40.7, "PBEsol": -42.5, "RPBE": -37.4, "spread": 5.1}, "400 °C": {"r²SCAN": -34.5, "PBEsol": -36.1, "RPBE": -31.7, "spread": 4.4}}}}, "along b": {"each carrier's activation energy at its limiting saddle, eV": {"Si vacancy": {"r²SCAN": 2.7, "PBEsol": 2.88, "RPBE": 2.52}, "Zr vacancy": "no route found", "Si antisite with a vacancy": {"r²SCAN": 7.71, "PBEsol": 8.35, "RPBE": 7.37}, "Zr antisite with a vacancy": {"r²SCAN": 6.9, "PBEsol": 6.73, "RPBE": 6.3}, "divacancy": "no route found", "Si interstitial": {"r²SCAN": 4.17, "PBEsol": 4.18, "RPBE": 4.0}, "Zr interstitial": {"r²SCAN": 10.58, "PBEsol": 10.24, "RPBE": 9.79}}, "Si": {"set mainly, in r²SCAN at 300 °C, by the": "Si vacancy", "activation energy, eV": {"r²SCAN": 2.72, "PBEsol": 2.9, "RPBE": 2.53, "spread": "0.36 eV, or 13% of their mean size"}, "r²SCAN prefactor, cm²/s": 0.4, "r²SCAN activation volume, in atoms' volumes": 0.96, "log10 of D, in cm²/s": {"100 °C": {"r²SCAN": -37.0, "PBEsol": -39.4, "RPBE": -34.5, "spread": 4.9}, "300 °C": {"r²SCAN": -24.3, "PBEsol": -25.8, "RPBE": -22.6, "spread": 3.2}, "400 °C": {"r²SCAN": -20.7, "PBEsol": -22.0, "RPBE": -19.3, "spread": 2.7}}}, "Zr": {"set mainly, in r²SCAN at 300 °C, by the": "Zr antisite with a vacancy", "activation energy, eV": {"r²SCAN": 6.9, "PBEsol": 6.69, "RPBE": 6.29, "spread": "0.61 eV, or 9% of their mean size"}, "r²SCAN prefactor, cm²/s": 50.0, "r²SCAN activation volume, in atoms' volumes": 1.02, "log10 of D, in cm²/s": {"100 °C": {"r²SCAN": -91.5, "PBEsol": -88.5, "RPBE": -83.3, "spread": 8.2}, "300 °C": {"r²SCAN": -59.0, "PBEsol": -56.9, "RPBE": -53.7, "spread": 5.3}, "400 °C": {"r²SCAN": -49.9, "PBEsol": -48.2, "RPBE": -45.5, "spread": 4.4}}}, "whole formula units": {"set mainly, in r²SCAN at 300 °C, by the": "Zr antisite with a vacancy", "activation energy, eV": {"r²SCAN": 6.9, "PBEsol": 6.69, "RPBE": 6.29, "spread": "0.61 eV, or 9% of their mean size"}, "r²SCAN prefactor, cm²/s": 100.0, "r²SCAN activation volume, in atoms' volumes": 1.02, "log10 of D, in cm²/s": {"100 °C": {"r²SCAN": -91.0, "PBEsol": -88.1, "RPBE": -82.9, "spread": 8.1}, "300 °C": {"r²SCAN": -58.5, "PBEsol": -56.5, "RPBE": -53.2, "spread": 5.3}, "400 °C": {"r²SCAN": -49.5, "PBEsol": -47.7, "RPBE": -45.0, "spread": 4.5}}}}, "along c": {"each carrier's activation energy at its limiting saddle, eV": {"Si vacancy": {"r²SCAN": 1.47, "PBEsol": 1.62, "RPBE": 1.35}, "Zr vacancy": {"r²SCAN": 6.25, "PBEsol": 6.57, "RPBE": 5.94}, "Si antisite with a vacancy": "no result, so it's left out of this direction", "Zr antisite with a vacancy": {"r²SCAN": 6.43, "PBEsol": 6.31, "RPBE": 5.84}, "divacancy": {"r²SCAN": 4.7, "PBEsol": 4.92, "RPBE": 4.34}, "Si interstitial": {"r²SCAN": 3.88, "PBEsol": 3.86, "RPBE": 3.72}, "Zr interstitial": {"r²SCAN": 6.89, "PBEsol": 6.76, "RPBE": 6.4}}, "Si": {"set mainly, in r²SCAN at 300 °C, by the": "Si vacancy", "activation energy, eV": {"r²SCAN": 1.47, "PBEsol": 1.62, "RPBE": 1.35, "spread": "0.26 eV, or 18% of their mean size"}, "r²SCAN prefactor, cm²/s": 0.004, "r²SCAN activation volume, in atoms' volumes": 0.72, "log10 of D, in cm²/s": {"100 °C": {"r²SCAN": -22.2, "PBEsol": -24.2, "RPBE": -20.6, "spread": 3.6}, "300 °C": {"r²SCAN": -15.3, "PBEsol": -16.6, "RPBE": -14.2, "spread": 2.4}, "400 °C": {"r²SCAN": -13.3, "PBEsol": -14.4, "RPBE": -12.5, "spread": 1.9}}}, "Zr": {"set mainly, in r²SCAN at 300 °C, by the": "divacancy", "activation energy, eV": {"r²SCAN": 4.69, "PBEsol": 4.89, "RPBE": 4.32, "spread": "0.57 eV, or 12% of their mean size"}, "r²SCAN prefactor, cm²/s": 5.0, "r²SCAN activation volume, in atoms' volumes": 1.47, "log10 of D, in cm²/s": {"100 °C": {"r²SCAN": -62.8, "PBEsol": -65.7, "RPBE": -57.9, "spread": 7.8}, "300 °C": {"r²SCAN": -40.6, "PBEsol": -42.6, "RPBE": -37.5, "spread": 5.1}, "400 °C": {"r²SCAN": -34.5, "PBEsol": -36.2, "RPBE": -31.8, "spread": 4.4}}}, "whole formula units": {"set mainly, in r²SCAN at 300 °C, by the": "divacancy", "activation energy, eV": {"r²SCAN": 4.69, "PBEsol": 4.89, "RPBE": 4.32, "spread": "0.57 eV, or 12% of their mean size"}, "r²SCAN prefactor, cm²/s": 10.0, "r²SCAN activation volume, in atoms' volumes": 1.47, "log10 of D, in cm²/s": {"100 °C": {"r²SCAN": -62.3, "PBEsol": -65.2, "RPBE": -57.4, "spread": 7.8}, "300 °C": {"r²SCAN": -40.1, "PBEsol": -42.1, "RPBE": -37.0, "spread": 5.1}, "400 °C": {"r²SCAN": -34.0, "PBEsol": -35.8, "RPBE": -31.3, "spread": 4.5}}}}}, "0.2 at.% more Si": {"along a": {"each carrier's activation energy at its limiting saddle, eV": {"Si vacancy": {"r²SCAN": 3.02, "PBEsol": 3.06, "RPBE": 2.71}, "Zr vacancy": {"r²SCAN": 5.01, "PBEsol": 5.19, "RPBE": 4.79}, "Si antisite with a vacancy": {"r²SCAN": 2.9, "PBEsol": 3.15, "RPBE": 2.84}, "Zr antisite with a vacancy": {"r²SCAN": 8.85, "PBEsol": 8.94, "RPBE": 8.09}, "divacancy": {"r²SCAN": 4.18, "PBEsol": 4.32, "RPBE": 3.84}, "Si interstitial": {"r²SCAN": 3.19, "PBEsol": 3.22, "RPBE": 3.1}, "Zr interstitial": {"r²SCAN": 8.03, "PBEsol": 7.95, "RPBE": 7.46}}, "Si": {"set mainly, in r²SCAN at 300 °C, by the": "Si vacancy", "activation energy, eV": {"r²SCAN": 3.02, "PBEsol": 3.06, "RPBE": 2.71, "spread": "0.35 eV, or 12% of their mean size"}, "r²SCAN prefactor, cm²/s": 3.0, "r²SCAN activation volume, in atoms' volumes": 1.21, "log10 of D, in cm²/s": {"100 °C": {"r²SCAN": -40.3, "PBEsol": -40.8, "RPBE": -36.1, "spread": 4.7}, "300 °C": {"r²SCAN": -26.0, "PBEsol": -26.4, "RPBE": -23.3, "spread": 3.1}, "400 °C": {"r²SCAN": -22.1, "PBEsol": -22.4, "RPBE": -19.8, "spread": 2.6}}}, "Zr": {"set mainly, in r²SCAN at 300 °C, by the": "Si antisite with a vacancy", "activation energy, eV": {"r²SCAN": 2.9, "PBEsol": 3.15, "RPBE": 2.84, "spread": "0.30 eV, or 10% of their mean size"}, "r²SCAN prefactor, cm²/s": 1e-06, "r²SCAN activation volume, in atoms' volumes": -0.1, "log10 of D, in cm²/s": {"100 °C": {"r²SCAN": -45.1, "PBEsol": -48.8, "RPBE": -44.7, "spread": 4.1}, "300 °C": {"r²SCAN": -31.4, "PBEsol": -33.9, "RPBE": -31.2, "spread": 2.7}, "400 °C": {"r²SCAN": -27.7, "PBEsol": -29.8, "RPBE": -27.5, "spread": 2.3}}}, "whole formula units": {"set mainly, in r²SCAN at 300 °C, by the": "Si antisite with a vacancy", "activation energy, eV": {"r²SCAN": 2.9, "PBEsol": 3.15, "RPBE": 2.84, "spread": "0.30 eV, or 10% of their mean size"}, "r²SCAN prefactor, cm²/s": 3e-06, "r²SCAN activation volume, in atoms' volumes": -0.1, "log10 of D, in cm²/s": {"100 °C": {"r²SCAN": -44.6, "PBEsol": -48.3, "RPBE": -44.2, "spread": 4.1}, "300 °C": {"r²SCAN": -31.0, "PBEsol": -33.4, "RPBE": -30.7, "spread": 2.7}, "400 °C": {"r²SCAN": -27.2, "PBEsol": -29.3, "RPBE": -27.0, "spread": 2.3}}}}, "along b": {"each carrier's activation energy at its limiting saddle, eV": {"Si vacancy": {"r²SCAN": 3.25, "PBEsol": 3.48, "RPBE": 3.03}, "Zr vacancy": "no route found", "Si antisite with a vacancy": {"r²SCAN": 4.95, "PBEsol": 5.34, "RPBE": 4.8}, "Zr antisite with a vacancy": {"r²SCAN": 9.11, "PBEsol": 9.13, "RPBE": 8.35}, "divacancy": "no route found", "Si interstitial": {"r²SCAN": 3.62, "PBEsol": 3.58, "RPBE": 3.49}, "Zr interstitial": {"r²SCAN": 11.68, "PBEsol": 11.44, "RPBE": 10.82}}, "Si": {"set mainly, in r²SCAN at 300 °C, by the": "Si vacancy", "activation energy, eV": {"r²SCAN": 3.27, "PBEsol": 3.5, "RPBE": 3.05, "spread": "0.45 eV, or 14% of their mean size"}, "r²SCAN prefactor, cm²/s": 8.0, "r²SCAN activation volume, in atoms' volumes": 1.28, "log10 of D, in cm²/s": {"100 °C": {"r²SCAN": -43.2, "PBEsol": -46.2, "RPBE": -40.2, "spread": 6.0}, "300 °C": {"r²SCAN": -27.8, "PBEsol": -29.8, "RPBE": -25.8, "spread": 4.0}, "400 °C": {"r²SCAN": -23.6, "PBEsol": -25.2, "RPBE": -21.9, "spread": 3.3}}}, "Zr": {"set mainly, in r²SCAN at 300 °C, by the": "Si antisite with a vacancy", "activation energy, eV": {"r²SCAN": 4.95, "PBEsol": 5.34, "RPBE": 4.8, "spread": "0.54 eV, or 11% of their mean size"}, "r²SCAN prefactor, cm²/s": 0.001, "r²SCAN activation volume, in atoms' volumes": 0.36, "log10 of D, in cm²/s": {"100 °C": {"r²SCAN": -69.9, "PBEsol": -75.3, "RPBE": -68.0, "spread": 7.3}, "300 °C": {"r²SCAN": -46.5, "PBEsol": -50.1, "RPBE": -45.3, "spread": 4.8}, "400 °C": {"r²SCAN": -40.0, "PBEsol": -43.1, "RPBE": -39.1, "spread": 4.0}}}, "whole formula units": {"set mainly, in r²SCAN at 300 °C, by the": "Si antisite with a vacancy", "activation energy, eV": {"r²SCAN": 4.95, "PBEsol": 5.34, "RPBE": 4.8, "spread": "0.54 eV, or 11% of their mean size"}, "r²SCAN prefactor, cm²/s": 0.004, "r²SCAN activation volume, in atoms' volumes": 0.36, "log10 of D, in cm²/s": {"100 °C": {"r²SCAN": -69.4, "PBEsol": -74.8, "RPBE": -67.5, "spread": 7.3}, "300 °C": {"r²SCAN": -46.0, "PBEsol": -49.6, "RPBE": -44.9, "spread": 4.7}, "400 °C": {"r²SCAN": -39.5, "PBEsol": -42.6, "RPBE": -38.6, "spread": 4.0}}}}, "along c": {"each carrier's activation energy at its limiting saddle, eV": {"Si vacancy": {"r²SCAN": 2.02, "PBEsol": 2.22, "RPBE": 1.87}, "Zr vacancy": {"r²SCAN": 5.14, "PBEsol": 5.36, "RPBE": 4.92}, "Si antisite with a vacancy": "no result, so it's left out of this direction", "Zr antisite with a vacancy": {"r²SCAN": 8.64, "PBEsol": 8.72, "RPBE": 7.9}, "divacancy": {"r²SCAN": 4.15, "PBEsol": 4.31, "RPBE": 3.82}, "Si interstitial": {"r²SCAN": 3.33, "PBEsol": 3.26, "RPBE": 3.21}, "Zr interstitial": {"r²SCAN": 8.0, "PBEsol": 7.97, "RPBE": 7.42}}, "Si": {"set mainly, in r²SCAN at 300 °C, by the": "Si vacancy", "activation energy, eV": {"r²SCAN": 2.02, "PBEsol": 2.22, "RPBE": 1.87, "spread": "0.35 eV, or 17% of their mean size"}, "r²SCAN prefactor, cm²/s": 0.08, "r²SCAN activation volume, in atoms' volumes": 1.05, "log10 of D, in cm²/s": {"100 °C": {"r²SCAN": -28.4, "PBEsol": -31.0, "RPBE": -26.2, "spread": 4.8}, "300 °C": {"r²SCAN": -18.8, "PBEsol": -20.5, "RPBE": -17.4, "spread": 3.1}, "400 °C": {"r²SCAN": -16.2, "PBEsol": -17.6, "RPBE": -15.0, "spread": 2.6}}}, "Zr": {"set mainly, in r²SCAN at 300 °C, by the": "divacancy", "activation energy, eV": {"r²SCAN": 4.14, "PBEsol": 4.29, "RPBE": 3.8, "spread": "0.48 eV, or 12% of their mean size"}, "r²SCAN prefactor, cm²/s": 0.2, "r²SCAN activation volume, in atoms' volumes": 1.14, "log10 of D, in cm²/s": {"100 °C": {"r²SCAN": -56.6, "PBEsol": -58.9, "RPBE": -52.2, "spread": 6.7}, "300 °C": {"r²SCAN": -37.0, "PBEsol": -38.6, "RPBE": -34.3, "spread": 4.3}, "400 °C": {"r²SCAN": -31.6, "PBEsol": -33.1, "RPBE": -29.3, "spread": 3.8}}}, "whole formula units": {"set mainly, in r²SCAN at 300 °C, by the": "divacancy", "activation energy, eV": {"r²SCAN": 4.14, "PBEsol": 4.29, "RPBE": 3.8, "spread": "0.48 eV, or 12% of their mean size"}, "r²SCAN prefactor, cm²/s": 0.7, "r²SCAN activation volume, in atoms' volumes": 1.14, "log10 of D, in cm²/s": {"100 °C": {"r²SCAN": -56.1, "PBEsol": -58.4, "RPBE": -51.8, "spread": 6.6}, "300 °C": {"r²SCAN": -36.6, "PBEsol": -38.2, "RPBE": -33.8, "spread": 4.4}, "400 °C": {"r²SCAN": -31.2, "PBEsol": -32.6, "RPBE": -28.8, "spread": 3.8}}}}}, "0.2 at.% more Zr": {"along a": {"each carrier's activation energy at its limiting saddle, eV": {"Si vacancy": {"r²SCAN": 1.37, "PBEsol": 1.39, "RPBE": 1.18}, "Zr vacancy": {"r²SCAN": 8.31, "PBEsol": 8.53, "RPBE": 7.85}, "Si antisite with a vacancy": {"r²SCAN": 11.15, "PBEsol": 11.5, "RPBE": 10.5}, "Zr antisite with a vacancy": {"r²SCAN": 2.25, "PBEsol": 2.26, "RPBE": 1.97}, "divacancy": {"r²SCAN": 5.83, "PBEsol": 5.99, "RPBE": 5.37}, "Si interstitial": {"r²SCAN": 4.84, "PBEsol": 4.89, "RPBE": 4.63}, "Zr interstitial": {"r²SCAN": 4.73, "PBEsol": 4.61, "RPBE": 4.39}}, "Si": {"set mainly, in r²SCAN at 300 °C, by the": "Si vacancy", "activation energy, eV": {"r²SCAN": 1.37, "PBEsol": 1.39, "RPBE": 1.18, "spread": "0.21 eV, or 16% of their mean size"}, "r²SCAN prefactor, cm²/s": 0.0006, "r²SCAN activation volume, in atoms' volumes": 0.21, "log10 of D, in cm²/s": {"100 °C": {"r²SCAN": -21.8, "PBEsol": -21.2, "RPBE": -19.2, "spread": 2.6}, "300 °C": {"r²SCAN": -15.3, "PBEsol": -14.6, "RPBE": -13.6, "spread": 1.7}, "400 °C": {"r²SCAN": -13.5, "PBEsol": -12.8, "RPBE": -12.1, "spread": 1.4}}}, "Zr": {"set mainly, in r²SCAN at 300 °C, by the": "Zr antisite with a vacancy", "activation energy, eV": {"r²SCAN": 2.27, "PBEsol": 2.24, "RPBE": 1.97, "spread": "0.30 eV, or 14% of their mean size"}, "r²SCAN prefactor, cm²/s": 1e-08, "r²SCAN activation volume, in atoms' volumes": -1.4, "log10 of D, in cm²/s": {"100 °C": {"r²SCAN": -38.5, "PBEsol": -34.9, "RPBE": -34.8, "spread": 3.7}, "300 °C": {"r²SCAN": -27.9, "PBEsol": -24.3, "RPBE": -25.6, "spread": 3.6}, "400 °C": {"r²SCAN": -25.0, "PBEsol": -21.4, "RPBE": -23.0, "spread": 3.6}}}, "whole formula units": {"set mainly, in r²SCAN at 300 °C, by the": "Zr antisite with a vacancy", "activation energy, eV": {"r²SCAN": 2.27, "PBEsol": 2.24, "RPBE": 1.97, "spread": "0.30 eV, or 14% of their mean size"}, "r²SCAN prefactor, cm²/s": 3e-08, "r²SCAN activation volume, in atoms' volumes": -1.4, "log10 of D, in cm²/s": {"100 °C": {"r²SCAN": -38.1, "PBEsol": -34.5, "RPBE": -34.4, "spread": 3.7}, "300 °C": {"r²SCAN": -27.5, "PBEsol": -23.8, "RPBE": -25.2, "spread": 3.7}, "400 °C": {"r²SCAN": -24.5, "PBEsol": -20.9, "RPBE": -22.6, "spread": 3.6}}}}, "along b": {"each carrier's activation energy at its limiting saddle, eV": {"Si vacancy": {"r²SCAN": 1.6, "PBEsol": 1.81, "RPBE": 1.5}, "Zr vacancy": "no route found", "Si antisite with a vacancy": {"r²SCAN": 13.21, "PBEsol": 13.69, "RPBE": 12.46}, "Zr antisite with a vacancy": {"r²SCAN": 2.51, "PBEsol": 2.45, "RPBE": 2.23}, "divacancy": "no route found", "Si interstitial": {"r²SCAN": 5.27, "PBEsol": 5.25, "RPBE": 5.02}, "Zr interstitial": {"r²SCAN": 8.38, "PBEsol": 8.1, "RPBE": 7.76}}, "Si": {"set mainly, in r²SCAN at 300 °C, by the": "Si vacancy", "activation energy, eV": {"r²SCAN": 1.62, "PBEsol": 1.83, "RPBE": 1.52, "spread": "0.31 eV, or 19% of their mean size"}, "r²SCAN prefactor, cm²/s": 0.001, "r²SCAN activation volume, in atoms' volumes": 0.28, "log10 of D, in cm²/s": {"100 °C": {"r²SCAN": -24.7, "PBEsol": -26.6, "RPBE": -23.3, "spread": 3.3}, "300 °C": {"r²SCAN": -17.1, "PBEsol": -18.0, "RPBE": -16.2, "spread": 1.8}, "400 °C": {"r²SCAN": -15.0, "PBEsol": -15.6, "RPBE": -14.2, "spread": 1.4}}}, "Zr": {"set mainly, in r²SCAN at 300 °C, by the": "Zr antisite with a vacancy", "activation energy, eV": {"r²SCAN": 2.5, "PBEsol": 2.42, "RPBE": 2.22, "spread": "0.28 eV, or 12% of their mean size"}, "r²SCAN prefactor, cm²/s": 5e-09, "r²SCAN activation volume, in atoms' volumes": -1.69, "log10 of D, in cm²/s": {"100 °C": {"r²SCAN": -42.1, "PBEsol": -37.2, "RPBE": -38.3, "spread": 4.9}, "300 °C": {"r²SCAN": -30.3, "PBEsol": -25.6, "RPBE": -27.8, "spread": 4.7}, "400 °C": {"r²SCAN": -27.0, "PBEsol": -22.5, "RPBE": -24.9, "spread": 4.5}}}, "whole formula units": {"set mainly, in r²SCAN at 300 °C, by the": "Zr antisite with a vacancy", "activation energy, eV": {"r²SCAN": 2.5, "PBEsol": 2.42, "RPBE": 2.22, "spread": "0.28 eV, or 12% of their mean size"}, "r²SCAN prefactor, cm²/s": 2e-08, "r²SCAN activation volume, in atoms' volumes": -1.69, "log10 of D, in cm²/s": {"100 °C": {"r²SCAN": -41.6, "PBEsol": -36.7, "RPBE": -37.9, "spread": 4.9}, "300 °C": {"r²SCAN": -29.8, "PBEsol": -25.1, "RPBE": -27.4, "spread": 4.7}, "400 °C": {"r²SCAN": -26.5, "PBEsol": -22.0, "RPBE": -24.5, "spread": 4.5}}}}, "along c": {"each carrier's activation energy at its limiting saddle, eV": {"Si vacancy": {"r²SCAN": 0.37, "PBEsol": 0.55, "RPBE": 0.34}, "Zr vacancy": {"r²SCAN": 8.44, "PBEsol": 8.7, "RPBE": 7.98}, "Si antisite with a vacancy": "no result, so it's left out of this direction", "Zr antisite with a vacancy": {"r²SCAN": 2.03, "PBEsol": 2.04, "RPBE": 1.77}, "divacancy": {"r²SCAN": 5.8, "PBEsol": 5.98, "RPBE": 5.35}, "Si interstitial": {"r²SCAN": 4.98, "PBEsol": 4.93, "RPBE": 4.74}, "Zr interstitial": {"r²SCAN": 4.7, "PBEsol": 4.63, "RPBE": 4.36}}, "Si": {"set mainly, in r²SCAN at 300 °C, by the": "Si vacancy", "activation energy, eV": {"r²SCAN": 0.37, "PBEsol": 0.55, "RPBE": 0.34, "spread": "0.21 eV, or 51% of their mean size"}, "r²SCAN prefactor, cm²/s": 1e-05, "r²SCAN activation volume, in atoms' volumes": 0.04, "log10 of D, in cm²/s": {"100 °C": {"r²SCAN": -9.8, "PBEsol": -11.3, "RPBE": -9.4, "spread": 1.9}, "300 °C": {"r²SCAN": -8.1, "PBEsol": -8.7, "RPBE": -7.8, "spread": 0.9}, "400 °C": {"r²SCAN": -7.6, "PBEsol": -8.0, "RPBE": -7.4, "spread": 0.6}}}, "Zr": {"set mainly, in r²SCAN at 300 °C, by the": "Zr antisite with a vacancy", "activation energy, eV": {"r²SCAN": 2.04, "PBEsol": 2.04, "RPBE": 1.78, "spread": "0.27 eV, or 14% of their mean size"}, "r²SCAN prefactor, cm²/s": 9e-09, "r²SCAN activation volume, in atoms' volumes": -1.43, "log10 of D, in cm²/s": {"100 °C": {"r²SCAN": -35.5, "PBEsol": -32.0, "RPBE": -32.0, "spread": 3.5}, "300 °C": {"r²SCAN": -25.9, "PBEsol": -22.3, "RPBE": -23.6, "spread": 3.6}, "400 °C": {"r²SCAN": -23.3, "PBEsol": -19.6, "RPBE": -21.3, "spread": 3.7}}}, "whole formula units": {"set mainly, in r²SCAN at 300 °C, by the": "Zr antisite with a vacancy", "activation energy, eV": {"r²SCAN": 2.04, "PBEsol": 2.04, "RPBE": 1.78, "spread": "0.27 eV, or 14% of their mean size"}, "r²SCAN prefactor, cm²/s": 3e-08, "r²SCAN activation volume, in atoms' volumes": -1.43, "log10 of D, in cm²/s": {"100 °C": {"r²SCAN": -35.1, "PBEsol": -31.5, "RPBE": -31.5, "spread": 3.6}, "300 °C": {"r²SCAN": -25.5, "PBEsol": -21.8, "RPBE": -23.2, "spread": 3.7}, "400 °C": {"r²SCAN": -22.8, "PBEsol": -19.1, "RPBE": -20.9, "spread": 3.7}}}}}}, "for reference, copper, calculated alike": {"set mainly, in r²SCAN at 300 °C, by the": "Cu vacancy", "activation energy, eV": {"r²SCAN": 1.96, "PBEsol": 2.07, "RPBE": 1.68, "spread": "0.39 eV, or 20% of their mean size"}, "r²SCAN prefactor, cm²/s": 0.05, "r²SCAN activation volume, in atoms' volumes": 0.83, "log10 of D, in cm²/s": {"100 °C": {"r²SCAN": -27.8, "PBEsol": -29.3, "RPBE": -24.1, "spread": 5.2}, "300 °C": {"r²SCAN": -18.6, "PBEsol": -19.5, "RPBE": -16.1, "spread": 3.4}, "400 °C": {"r²SCAN": -16.0, "PBEsol": -16.8, "RPBE": -13.9, "spread": 2.9}}}, "doubts": ["Some of these results are doubtful; see the notes after them."], "notes_on_the_results": {"doubts": ["For the Zr vacancy: The potential's search left paths untried or unsettled that might be lower.", "For the Si antisite with a vacancy: The potential's search left paths untried or unsettled that might be lower. It has no result along c, where it may be as fast or faster. A proposed hop couldn't be followed between DFT's own forms, so a lower route may be missed. A repeat in a wider cell, of 120 sites, isn't used, since it lacks a barrier, in some direction or method, that this one has.", "For the Zr antisite with a vacancy: The potential's search left paths untried or unsettled that might be lower.", "For the divacancy: The potential's search left paths untried or unsettled that might be lower.", "For the Zr interstitial: The potential's search left paths untried or unsettled that might be lower."]}}